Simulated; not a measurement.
{"material": "Pnnm RuSb₂(110) on P-43m Cu₃TaSe₄(110)", "family": "junctions of semiconductors and insulators", "design": {"substrate": "Cu3TaSe4", "film": "RuSb2", "fit": 1}, "method": "One abrupt interface between two stoichiometric slabs in vacuum, at 0 K, with the film strained to the substrate. Indices are on the axes of each space group's standard setting. Each crystal was relaxed beforehand in r²SCAN+rVV10 in VASP. The learned potential PET-MAD ranked its faces and endings, and with D3 chose the arrangement, and but for magnetic metals and some other magnets set the film's thinning and inner displacements and each slab's far face, which DFT holds as they are. r²SCAN+rVV10 in our DFT code (PAW, 480 eV, dipole correction) relaxed up to 6 Å on each side of the interface, and the same atoms of each slab alone, for up to three pairs of endings. The values are those of the pair with the highest work of separation less the cost of its two cuts, which is the potential's less what the bare slabs gain in DFT. Band edges are those of the unstrained bulk crystals in HSE06, plus any spin–orbit shift from r²SCAN in VASP, lined up by the atoms' potentials in each slab's middle, and followed to the interface along any field there.", "check_against_measurements": {"summary": "The valence offsets were compared with published measurements on 103 pairs, whatever face was measured, and the conduction offsets on 40, many of them derived from measured gaps. They were 0.91 and 0.93 eV off (root mean square). Half of the valence offsets were within 0.38 eV, but 19 missed by over 1 eV, and the worst by 3.9 eV. Sorted afterwards, those with a face that is said to be made neutral by a partly filled plane, or with a warning of a field, did no better than predicting no change, and those with a gap of over 6 eV were about 1.2 eV off. The work and the dipole are unchecked. About a fifth of the library was added after this comparison: most of its magnets, ordered alloys and semimetals, every crystal of over 24 atoms, and those with Pr, Nd or a noble gas.", "properties": {"valence offset": {"bar": "missed, with a mean error in a change of 0.92 eV, against a bar of 0.35 and 1.76 for predicting no change", "least_change_taken_as_resolved": "0.95 eV"}, "conduction offset": {"bar": "missed, with a mean error in a change of 0.70 eV, against a bar of 0.35 and 1.42 for predicting no change", "least_change_taken_as_resolved": "0.95 eV"}}}, "warnings": ["Nothing tests how far the two crystals would react in time, or whether this interface could be grown. Other faces, endings or oxygen contents can give very different values."], "caution": "Some of these results are doubtful; see the notes after them.", "substrate": {"formula": "Cu3TaSe4", "space_group": "P-43m", "lattice_lengths_A": [5.619, 5.619, 5.619], "face": "(110)", "cells_in_the_ending": 1, "outer_planes_before_relaxing": "CuSe, CuTaSe₂ at 2.0 Å (the cut goes through a plane of Cu₂Se₂, and leaves it partly filled, with CuSe)", "on_the_relaxed_bare_face": "each element's outermost atom lies at a depth of 0.0 Å for Se, 0.4 Å for Cu and 2.0 Å for Ta", "hse06_gap_eV": 2.39, "r2scan_rvv10_gap_without_spin_orbit_coupling_eV": 1.74, "spin_orbit_coupling_included": true, "bare_ionisation_energy_eV": 5.32, "bare_electron_affinity_eV": 2.92}, "film": {"formula": "RuSb2", "space_group": "Pnnm", "lattice_lengths_A": [5.96, 6.696, 3.201], "face": "(110)", "cells_in_the_ending": 1, "outer_planes_before_relaxing": "Sb, Sb at 1.3 Å, Ru₂ at 2.0 Å, Sb at 2.8 Å", "on_the_relaxed_bare_face": "each element's outermost atom lies at a depth of 0.0 Å for Sb and 2.0 Å for Ru", "note": "The lattice lengths are the unstrained crystal's, and the bare levels the strained film's.", "hse06_gap_eV": 0.52, "r2scan_rvv10_gap_without_spin_orbit_coupling_eV": 0.17, "spin_orbit_coupling_included": true, "bare_ionisation_energy_eV": 5.01, "bare_electron_affinity_eV": 4.49}, "fit": "3 cells of RuSb₂(110) on 2 of Cu₃TaSe₄(110), with [1-11] along [1-11], in 89.3 Å² and 170 atoms; the film is strained by +2.4% and +1.4% in the plane and −0.6% along its normal", "values": {"valence_offset_eV": 0.6, "conduction_offset_eV": -1.27, "work_of_separation_J_per_m2": 0.71, "shortest_distance_across_A": 2.57, "interface_dipole_eV": 0.3, "alignment": "straddling (type I), with the lower conduction edge in RuSb₂ and the higher valence edge in RuSb₂"}, "standard_errors": {}, "definitions": {"valence_offset_eV": "The film's valence edge less the substrate's.", "conduction_offset_eV": "The film's conduction edge less the substrate's.", "work_of_separation_J_per_m2": "The energy to part the interface into two relaxed slabs, with the film still strained.", "shortest_distance_across_A": "The shortest distance between an atom of the substrate and one of the film.", "interface_dipole_eV": "How far joining raises the film's levels against the substrate's, from where a common vacuum level puts them."}, "search": ["the learned potential PET-MAD, with D3's dispersion, relaxed 32 placings, and has a work of separation of 0.89 J/m² for this one", "Cu₃TaSe₄ ends, before relaxing and in one cell of its face, in CuSe, CuTaSe₂ at 2.0 Å (the cut goes through a plane of Cu₂Se₂, and leaves it partly filled, with CuSe)", "RuSb₂ ends, before relaxing and in one cell of its face, in Sb, Sb at 1.3 Å, Ru₂ at 2.0 Å, Sb at 2.8 Å"], "other_endings": [], "bonding": "shortest distance across 2.57 Å (Sb–Cu, the film's atom first); contacts within 1.17 times their covalent radii and 0.7 Å of both atoms' shortest: Sb–Cu 4.5 per nm² at 2.57–2.78 Å, Ru–Cu 2.2 per nm² at 2.79–3.19 Å, Sb–Se 1.1 per nm² at 2.81 Å, Ru–Se 1.1 per nm² at 2.90 Å, Sb–Ta 1.1 per nm² at 2.91 Å", "structure": {"cell_A": [[5.619, 7.947, 0.0], [-5.619, 7.947, 0.0], [0.0, 0.0, 56.0]], "symbols": "Se Cu Cu Ta Se Se Se Cu Cu Se Cu Ta Se Se Se Cu Cu Se Cu Ta Se Se Se Cu Cu Se Cu Ta Se Se Se Cu Cu Se Cu Ta Se Se Cu Se Se Cu Cu Ta Se Se Se Cu Cu Se Cu Ta Se Se Se Cu Cu Se Cu Ta Se Se Se Cu Cu Se Cu Ta Se Se Se Cu Cu Se Cu Ta Se Se Cu Se Sb Sb Ru Ru Sb Sb Sb Sb Ru Ru Sb Sb Sb Sb Ru Ru Sb Sb Sb Sb Ru Ru Sb Sb Sb Sb Ru Ru Sb Sb Sb Sb Ru Ru Sb Sb Sb Sb Ru Ru Sb Sb Sb Sb Ru Ru Sb Sb Sb Sb Ru Ru Sb Sb Sb Sb Ru Ru Sb Sb Sb Sb Ru Ru Sb Sb Sb Sb Ru Ru Sb Sb Sb Sb Ru Ru Sb Sb Sb Sb Ru Ru Sb Sb Sb Sb Ru Ru Sb Sb", "substrate_atoms": 80, "positions_from_the_learned_potential_A": [[-1.33, 12.15, 7.04], [3.06, 6.09, 7.53], [0.01, 4.0, 9.06], [-2.81, 11.91, 9.0], [1.39, 6.02, 9.15], [1.41, 2.01, 8.99], [-1.4, 7.95, 11.03], [-2.87, 9.91, 11.01], [2.86, 5.93, 11.08], [-1.42, 11.88, 11.02], [0.0, 0.0, 13.02], [-2.81, 7.95, 13.02], [1.4, 2.0, 13.02], [1.4, 5.95, 13.02], [-1.4, 11.92, 15.0], [2.81, 5.96, 15.01], [-2.81, 9.93, 15.01], [-1.4, 7.95, 15.02], [0.0, 3.97, 17.0], [2.81, 3.97, 17.0], [1.4, 5.97, 17.0], [1.4, 1.98, 17.0], [-1.4, 7.95, 18.97], [-2.81, 9.93, 18.98], [2.81, 5.96, 18.98], [-1.4, 11.92, 18.99], [0.0, 0.0, 20.97], [-2.81, 7.95, 20.97], [1.4, 2.0, 20.97], [1.4, 5.95, 20.97], [-1.3, 11.99, 22.91], [2.88, 5.93, 22.83], [-2.68, 10.04, 22.89], [-1.39, 7.95, 22.96], [0.1, 3.69, 24.7], [2.81, 4.22, 24.91], [1.13, 5.97, 24.51], [-3.86, 9.94, 24.94], [2.03, 6.65, 26.65], [-1.19, 13.54, 26.26], [-1.33, 4.2, 7.04], [-2.56, 6.09, 7.53], [0.01, 11.94, 9.06], [2.81, 11.91, 9.0], [-4.23, 6.02, 9.15], [1.41, 9.96, 8.99], [4.22, 7.95, 11.03], [2.75, 9.91, 11.01], [-2.76, 5.93, 11.08], [-1.42, 3.93, 11.02], [-0.0, 7.95, 13.02], [2.81, 7.95, 13.02], [1.4, 9.94, 13.02], [1.4, 13.9, 13.02], [-1.4, 3.97, 15.0], [-2.81, 5.96, 15.01], [2.81, 9.93, 15.01], [4.22, 7.95, 15.02], [-0.0, 11.92, 17.0], [2.81, 11.92, 17.0], [1.4, 13.92, 17.0], [1.4, 9.92, 17.0], [4.22, 7.95, 18.97], [2.81, 9.93, 18.98], [-2.81, 5.96, 18.98], [-1.4, 3.97, 18.99], [-0.0, 7.95, 20.97], [2.81, 7.95, 20.97], [1.4, 9.94, 20.97], [1.4, 13.9, 20.97], [-1.48, 3.77, 22.92], [-2.72, 5.87, 22.97], [2.61, 9.82, 23.05], [4.21, 7.94, 22.99], [0.17, 12.11, 24.82], [2.95, 11.68, 25.06], [-3.74, 5.91, 25.21], [1.26, 9.94, 25.08], [-2.4, 5.36, 27.22], [-1.16, 3.24, 26.98], [1.25, 4.31, 48.96], [4.74, 8.77, 47.89], [4.12, 6.34, 47.17], [-0.69, 4.93, 47.24], [1.42, 6.42, 46.4], [-0.19, 3.3, 45.16], [-0.66, 14.88, 44.77], [1.39, 6.4, 43.52], [0.69, 3.92, 42.76], [3.5, 7.9, 42.76], [-1.88, 4.09, 41.99], [3.97, 6.23, 40.72], [1.6, 4.58, 40.36], [-1.92, 4.06, 39.1], [-0.75, 14.83, 38.33], [0.19, 5.55, 38.33], [2.3, 7.05, 37.56], [0.66, 3.88, 36.3], [3.9, 10.18, 35.94], [2.26, 7.01, 34.67], [1.56, 4.54, 33.91], [4.37, 8.51, 33.91], [-1.02, 4.71, 33.14], [4.81, 6.85, 31.88], [2.43, 5.16, 31.49], [-1.08, 4.71, 30.22], [3.76, 10.19, 29.43], [1.08, 6.15, 29.35], [3.21, 7.71, 28.7], [1.59, 4.27, 27.57], [-0.62, 6.96, 48.96], [2.87, 11.42, 47.89], [2.24, 8.99, 47.17], [-2.56, 7.58, 47.24], [-0.45, 9.07, 46.4], [-2.06, 5.95, 45.16], [3.08, 9.59, 44.77], [-0.48, 9.05, 43.52], [-1.18, 6.57, 42.76], [1.63, 10.55, 42.76], [-3.76, 6.74, 41.99], [2.09, 8.88, 40.72], [-0.28, 7.22, 40.36], [-3.79, 6.71, 39.1], [3.0, 9.53, 38.33], [-1.68, 8.2, 38.33], [0.42, 9.7, 37.56], [-1.22, 6.53, 36.3], [2.03, 12.83, 35.94], [0.39, 9.66, 34.67], [-0.31, 7.19, 33.91], [2.5, 11.16, 33.91], [-2.89, 7.36, 33.14], [2.95, 9.51, 31.85], [0.59, 7.81, 31.46], [-2.94, 7.21, 30.31], [1.91, 12.74, 29.51], [-0.84, 8.83, 29.45], [1.2, 10.33, 28.78], [-0.56, 7.1, 27.5], [-2.49, 9.61, 48.96], [0.99, 14.06, 47.89], [0.37, 11.64, 47.17], [1.18, 2.28, 47.24], [-2.33, 11.72, 46.4], [-3.94, 8.59, 45.16], [1.21, 12.23, 44.77], [-2.35, 11.7, 43.52], [-3.06, 9.22, 42.76], [-0.25, 13.19, 42.76], [-0.01, 1.45, 41.99], [0.22, 11.52, 40.72], [-2.15, 9.87, 40.36], [-0.05, 1.41, 39.1], [1.13, 12.18, 38.33], [-3.56, 10.85, 38.33], [-1.45, 12.35, 37.56], [-3.09, 9.18, 36.3], [0.16, 15.48, 35.94], [-1.48, 12.31, 34.67], [-2.19, 9.84, 33.91], [0.62, 13.81, 33.91], [0.86, 2.06, 33.14], [1.07, 12.13, 31.89], [-1.26, 10.44, 31.55], [0.69, 2.02, 30.32], [0.12, 15.42, 29.56], [-2.72, 11.35, 29.56], [-0.63, 12.93, 28.86], [-3.1, 9.12, 28.01]], "relaxed_positions_A": [[-1.33, 12.15, 7.04], [3.06, 6.09, 7.53], [0.01, 4.0, 9.06], [-2.81, 11.91, 9.0], [1.39, 6.02, 9.15], [1.41, 2.01, 8.99], [-1.4, 7.95, 11.03], [-2.87, 9.91, 11.01], [2.86, 5.93, 11.08], [-1.42, 11.88, 11.02], [0.0, 0.0, 13.02], [-2.81, 7.95, 13.02], [1.4, 2.0, 13.02], [1.4, 5.95, 13.02], [-1.4, 11.92, 15.0], [2.81, 5.96, 15.01], [-2.81, 9.93, 15.01], [-1.4, 7.95, 15.02], [0.0, 3.97, 17.0], [2.81, 3.97, 17.0], [1.4, 5.97, 17.0], [1.4, 1.98, 17.0], [-1.4, 7.95, 18.97], [-2.81, 9.93, 18.98], [2.81, 5.96, 18.98], [-1.4, 11.92, 18.99], [0.0, 0.0, 20.97], [-2.81, 7.95, 20.97], [1.4, 2.0, 20.97], [1.4, 5.95, 20.97], [-1.32, 11.99, 22.93], [2.84, 5.93, 22.86], [-2.71, 10.03, 22.92], [-1.39, 7.96, 22.95], [0.05, 3.71, 24.8], [2.77, 4.2, 24.93], [1.09, 5.96, 24.53], [-3.94, 9.94, 24.95], [2.09, 6.83, 26.56], [-1.22, 13.5, 26.32], [-1.33, 4.2, 7.04], [-2.56, 6.09, 7.53], [0.01, 11.94, 9.06], [2.81, 11.91, 9.0], [-4.23, 6.02, 9.15], [1.41, 9.96, 8.99], [4.22, 7.95, 11.03], [2.75, 9.91, 11.01], [-2.76, 5.93, 11.08], [-1.42, 3.93, 11.02], [0.0, 7.95, 13.02], [2.81, 7.95, 13.02], [1.4, 9.94, 13.02], [1.4, 13.9, 13.02], [-1.4, 3.97, 15.0], [-2.81, 5.96, 15.01], [2.81, 9.93, 15.01], [4.22, 7.95, 15.02], [0.0, 11.92, 17.0], [2.81, 11.92, 17.0], [1.4, 13.92, 17.0], [1.4, 9.92, 17.0], [4.22, 7.95, 18.97], [2.81, 9.93, 18.98], [-2.81, 5.96, 18.98], [-1.4, 3.97, 18.99], [0.0, 7.95, 20.97], [2.81, 7.95, 20.97], [1.4, 9.94, 20.97], [1.4, 13.9, 20.97], [-1.44, 3.81, 22.91], [-2.71, 5.89, 22.97], [2.67, 9.85, 23.0], [4.21, 7.94, 22.98], [0.17, 12.08, 24.86], [2.92, 11.69, 25.01], [-3.78, 5.93, 25.18], [1.27, 9.92, 24.99], [-2.42, 5.46, 27.19], [-1.26, 3.32, 26.95], [1.25, 4.3, 49.05], [4.74, 8.76, 47.98], [4.12, 6.33, 47.26], [-0.69, 4.92, 47.33], [1.42, 6.41, 46.49], [-0.19, 3.29, 45.25], [-0.66, 14.87, 44.86], [1.39, 6.39, 43.61], [0.69, 3.92, 42.84], [3.5, 7.89, 42.85], [-1.88, 4.09, 42.08], [3.97, 6.22, 40.81], [1.6, 4.57, 40.45], [-1.92, 4.05, 39.19], [-0.75, 14.82, 38.42], [0.19, 5.55, 38.42], [2.3, 7.04, 37.65], [0.66, 3.88, 36.39], [3.9, 10.17, 36.02], [2.26, 7.0, 34.76], [1.56, 4.53, 34.0], [4.37, 8.5, 34.0], [-1.01, 4.7, 33.23], [4.83, 6.85, 31.97], [2.44, 5.14, 31.6], [-1.07, 4.7, 30.29], [3.78, 10.19, 29.58], [1.11, 6.13, 29.52], [3.18, 7.74, 28.73], [1.76, 4.41, 27.65], [-0.62, 6.95, 49.05], [2.87, 11.41, 47.98], [2.24, 8.98, 47.26], [-2.56, 7.57, 47.33], [-0.45, 9.06, 46.49], [-2.06, 5.94, 45.25], [3.08, 9.58, 44.86], [-0.48, 9.04, 43.61], [-1.18, 6.57, 42.84], [1.63, 10.54, 42.85], [-3.76, 6.73, 42.08], [2.09, 8.87, 40.81], [-0.28, 7.22, 40.45], [-3.79, 6.7, 39.19], [3.0, 9.52, 38.42], [-1.68, 8.2, 38.42], [0.42, 9.69, 37.65], [-1.22, 6.53, 36.39], [2.03, 12.82, 36.02], [0.39, 9.65, 34.76], [-0.31, 7.18, 34.0], [2.5, 11.15, 34.0], [-2.89, 7.35, 33.23], [2.95, 9.5, 31.95], [0.59, 7.79, 31.56], [-2.95, 7.21, 30.37], [1.94, 12.72, 29.58], [-0.82, 8.82, 29.56], [1.22, 10.31, 28.86], [-0.48, 7.1, 27.58], [-2.49, 9.6, 49.05], [1.0, 14.06, 47.98], [0.37, 11.63, 47.26], [1.18, 2.27, 47.33], [-2.33, 11.71, 46.49], [-3.94, 8.59, 45.25], [1.21, 12.23, 44.86], [-2.35, 11.69, 43.61], [-3.06, 9.21, 42.84], [-0.25, 13.19, 42.85], [-0.01, 1.44, 42.08], [0.22, 11.52, 40.81], [-2.15, 9.87, 40.45], [-0.05, 1.4, 39.19], [1.13, 12.17, 38.42], [-3.56, 10.84, 38.42], [-1.45, 12.34, 37.65], [-3.09, 9.17, 36.39], [0.16, 15.47, 36.02], [-1.48, 12.3, 34.76], [-2.19, 9.83, 34.0], [0.62, 13.8, 34.0], [0.86, 2.05, 33.23], [1.07, 12.12, 31.98], [-1.26, 10.42, 31.64], [0.7, 2.02, 30.4], [0.11, 15.43, 29.63], [-2.7, 11.37, 29.66], [-0.62, 12.94, 29.01], [-3.04, 9.15, 28.1]], "largest_force_eV_per_A": 0.054}, "notes_on_the_results": {"warnings": ["Cu₃TaSe₄'s bare levels, and so the dipole, are those of its partly filled plane, and may be far from a real surface's. So may the line-up, where the crystals hardly bond.", "Alone, the slab of RuSb₂ has states deep in its gap, as a face that isn't fully reconstructed does. Its bare levels, the dipole and the work may therefore be far from a real surface's, and so may the line-up where the crystals hardly bond.", "The joined cell has next to no gap in r²SCAN, so the offsets depend on how the states there are filled.", "The joined cell has rearranged, moving an atom of Se in Cu₃TaSe₄ by 1.7 Å, and another search could end elsewhere."]}, "run_times": ["structure search with the learned potential PET-MAD and D3 (170 atoms): 353 s on 16 vCPUs (AMD EPYC).", "r²SCAN+rVV10 potentials and edges of a bulk crystal in our DFT code, 2 runs (6 to 8 atoms): 5 s each on 16 vCPUs (AMD EPYC).", "HSE06 band edges of a bulk crystal in our DFT code, 2 runs (6 to 8 atoms): 12 to 38 s each on 16 vCPUs (AMD EPYC, Intel Xeon).", "r²SCAN+rVV10 relaxation of a slab in our DFT code, 3 runs (80 to 170 atoms): 93 to 1,019 s each on 16 vCPUs (AMD EPYC, Intel Xeon).", "r²SCAN+rVV10 single point of a slab in our DFT code, 3 runs (80 to 170 atoms): 72 to 345 s each on 16 vCPUs (Intel Xeon)."]}